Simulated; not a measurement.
{"property": "ideal tensile strength", "host": "PdSi", "host_structure": "MnP-type", "load": "tension along [0 1 0]", "series": ["Ideal strengths of MnP-type PdSi", "The ideal strength of MnP-type crystals in tension along [0 1 0]"], "definition": "The crystal is stretched along [0 1 0], which is z, with its atoms and the other five stresses relaxed. The x axis is along [1 0 0]. The ideal strength is the first peak of the true stress against the engineering strain, along a path that keeps the cell's periodicity and the symmetry that the load leaves. It is an upper bound for a crystal with no defects, and real ones usually fail far below it.", "method": "r²SCAN, PBEsol and RPBE each relaxed the crystal and followed its own path, in VASP 6.6.1 (a patched build), in a cell of 8 atoms with 768 k-points and Methfessel–Paxton smearing of 0.2 eV. All values are from plane waves to 600 eV and the PAW datasets Pd_sv_GW and Si. Stresses were corrected for the basis's Pulay stress. An optimiser of ours relaxed whatever the load's symmetry leaves free, until what was left should change the stress by about 1% or 0.02 GPa, though a point, even the peak, can be some 6% high where the crystal is about to give way. The highest point was then nudged, within that symmetry, and relaxed again more tightly. A fall of under 2% or 0.12 GPa isn't counted as a peak. The peak is the highest calculated point, so its strain can be off by half a step, and its stress can be about 2% low. The runs had no spin, and at the highest stress a start from parallel moments found no lower state. r²SCAN's path was tested near its highest stress, and further back if it was unstable there. The test took the phonons by finite displacements (Phonopy), at the 4 wavevectors of a supercell of 32 atoms with 125 k-points, and long waves in every direction from the elastic constants under that stress. It misses instabilities at other wavevectors, and any that has healed by that strain. Wavevectors are in the conventional cell's reciprocal vectors. A long wave's stiffness isn't given where a phonon at Γ is imaginary. There is no spin–orbit coupling, zero-point motion or temperature.", "known_errors": "On the cases calculated so far, the main method missed its check against published measurements, most of them taken from abstracts or at second hand: the limit in tension should be at least the strength of the best whiskers, nanowires and sheets, and was 2.4 times that at the median of 31 axes. But it was over 10% below in 5, mostly fcc metals along [1 1 0], whose measurements are themselves doubtful. Over all, the order was right in 84% of the pairs whose measurements differ by over 30%. In a sample of cases, a finer k-mesh with less smearing moved most peaks by under 1%, but several metals' by up to 7%. Where a curve pauses, the mesh can also decide whether that pause counts as the first peak, and so change the value severalfold. Single points in a second code, our DFT code, on the same structures gave most peak stresses within 2%, and all over 1 GPa within 6%. A metal's first slope is less certain than its peak. ", "peak_stress_GPa": {"r2SCAN": 15.2, "PBEsol": 13.3, "RPBE": 12.2}, "agreement": "The methods span 3 GPa, or 22% of their mean size.", "strain_at_the_peak_percent": {"r2SCAN": 20.0, "PBEsol": 17.5, "RPBE": 20.0}, "how_the_path_ends": {"r2SCAN, PBEsol and RPBE": "The stress passes through a smooth peak."}, "earlier_instability": "In r²SCAN the path becomes unstable at very roughly 12.5% strain and 12.1 GPa, which is 80% of its highest stress, by a long elastic wave that runs along about (0, -1, 0) in x, y and z and moves the atoms along (0, 0, 1). The tests place it only between 12.0 and 14.0 GPa. Beyond that the crystal would leave this path. It may fail there, or turn into a less symmetric form that carries more, which wasn't followed.", "peak_stress_over_modulus_under_this_load_r2SCAN": 0.182, "unstrained_crystal": {"space_group": "Pnma (62)", "conventional_cell_to_which_the_indices_refer": {"r2SCAN": {"a_ang": 5.58, "b_ang": 3.454, "c_ang": 6.128}, "PBEsol": {"a_ang": 5.557, "b_ang": 3.442, "c_ang": 6.084}, "RPBE": {"a_ang": 5.668, "b_ang": 3.467, "c_ang": 6.236}}, "modulus_under_this_load_from_the_elastic_constants_r2SCAN_GPa": 83, "the_same_from_a_parabola_through_the_path's_first_three_points_r2SCAN_GPa": 81, "structure_r2SCAN": {"cell_ang": [[5.58, 0.0, 0.0], [0.0, 0.0, 3.454], [0.0, -6.128, 0.0]], "atoms_ang": ["Pd 0.016 -1.172 0.864", "Pd 2.774 -4.236 2.591", "Pd 5.564 -4.956 2.591", "Pd 2.806 -1.892 0.864", "Si 0.982 -3.508 0.864", "Si 1.808 -0.444 2.591", "Si 4.598 -2.620 2.591", "Si 3.772 -5.684 0.864"]}}, "path_r2SCAN": {"columns": ["strain_percent", "stress_GPa", "energy_meV_per_atom", "volume_change_percent", "strain_along_x_percent", "strain_along_y_percent", "the_Si–Si_bond_that_stretches_most_ang"], "rows": ["0.0 | 0.0 | 0.0 | 0.0 | 0.0 | 0.0 | 2.762", "1.0 | 0.85 | 0.4 | 0.2 | -0.3 | -0.5 | 2.773", "2.5 | 2.26 | 2.6 | 0.6 | -0.7 | -1.1 | 2.79", "5.0 | 4.95 | 10.7 | 1.3 | -1.3 | -2.2 | 2.821", "7.5 | 7.39 | 24.4 | 1.9 | -1.9 | -3.4 | 2.857", "10.0 | 9.66 | 42.8 | 2.5 | -2.4 | -4.6 | 2.9", "12.5 | 12.0 | 65.9 | 3.1 | -2.8 | -5.7 | 2.944", "15.0 | 14.0 | 93.4 | 3.5 | -3.1 | -7.1 | 2.978", "17.5 | 15.0 | 123.3 | 3.8 | -3.3 | -8.7 | 3.012", "20.0 | 15.2 | 153.5 | 3.5 | -3.5 | -10.6 | 3.043", "21.2 | 15.0 | 168.4 | 3.3 | -3.6 | -11.6 | 3.052", "22.5 | 14.1 | 182.5 | 2.9 | -3.7 | -12.8 | 3.049"]}, "tests_of_stability_r2SCAN": {"columns": ["strain_percent", "lowest_phonon", "stiffness_of_the_softest_long_wave_GPa"], "rows": ["10.0 | 1.69 THz at Γ | 34.9", "12.5 | 1.28 THz at Γ | 2.9", "15.0 | 0.57 THz at Γ | -216.4", "17.5 | 0.99i THz at Γ | –"]}, "path_PBEsol_strain_percent_and_stress_GPa": "0.0 -0.01; 1.0 0.72; 2.5 1.98; 5.0 4.34; 7.5 6.48; 10.0 8.61; 12.5 10.9; 15.0 12.8; 17.5 13.3; 20.0 12.9", "path_RPBE_strain_percent_and_stress_GPa": "0.0 0.0; 1.0 0.65; 2.5 1.7; 5.0 3.67; 7.5 5.73; 10.0 7.5; 12.5 9.3; 15.0 11.0; 17.5 11.9; 20.0 12.2; 21.2 12.1; 22.5 11.6", "at_the_highest_stress_r2SCAN": {"space_group": "Pnma (62)", "stresses_xx_yy_zz_yz_xz_xy_GPa_tension_positive": [0.0, 0.0, 15.2, 0.0, 0.0, 0.0], "bonds_in_the_cell_with_their_lengths_unstrained_and_here_ang": ["4 Si–Si: 2.76 to 3.04", "8 Pd–Si: 2.59 to 2.76", "8 Pd–Si: 2.47 to 2.50", "4 Pd–Pd: 2.91 to 2.94", "4 Pd–Si: 2.44 to 2.45", "4 Pd–Si: 2.53 to 2.51", "4 Pd–Pd: 2.88 to 2.77"], "structure": {"cell_ang": [[5.386, 0.0, 0.0], [0.0, 0.0, 4.145], [0.0, -5.479, 0.0]], "atoms_ang": ["Pd 0.000 -1.040 1.036", "Pd 2.693 -3.780 3.109", "Pd 5.386 -4.438 3.109", "Pd 2.693 -1.699 1.036", "Si 0.913 -3.377 1.036", "Si 1.780 -0.638 3.109", "Si 4.473 -2.101 3.109", "Si 3.606 -4.841 1.036"]}}, "run_times": ["r²SCAN relaxation of the crystal, in VASP (8 atoms): 1,084 s on 32 vCPUs (AMD EPYC).", "r²SCAN relaxations along the path, in VASP, 2 runs (8 atoms): 1,031 to 1,316 s each on 32 vCPUs (AMD EPYC).", "r²SCAN single point at the peak, and a trial of moments, in VASP (8 atoms): 268 s on 32 vCPUs (AMD EPYC).", "r²SCAN phonons and stiffness of the unstrained crystal, in VASP (32 atoms): 8,674 s on 32 vCPUs (AMD EPYC).", "r²SCAN phonons and stiffness of the strained crystal, in VASP, 4 runs (32 atoms): 6,960 to 11,521 s each on 32 vCPUs (AMD EPYC, Intel Xeon).", "PBEsol relaxation of the crystal, in VASP (8 atoms): 204 s on 32 vCPUs (AMD EPYC).", "PBEsol relaxations along the path, in VASP (8 atoms): 1,068 s on 32 vCPUs (AMD EPYC).", "RPBE relaxation of the crystal, in VASP (8 atoms): 256 s on 32 vCPUs (AMD EPYC).", "RPBE relaxations along the path, in VASP (8 atoms): 977 s on 32 vCPUs (AMD EPYC)."]}